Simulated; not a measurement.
{"formula": "Cs2NaGdAt6", "space_group": "Fm-3m", "property": "Bader charges", "method": {"name": "r²SCAN+rVV10, with Bader's analysis of the density", "program": "our DFT code", "known_error": "In our tests on over 100 crystals, our DFT code's and VASP's mean charges of an element differed by 0.01 e in the median, and by about 0.3 e at most, in perchlorates, where our DFT code's match a calculation with all the electrons."}, "notes": ["A Bader charge is not an oxidation state: in a salt it's usually smaller, and in an alloy it also counts how the atoms share the space.", "Our own script averages the atoms' charges, and gives any maximum of the density on a bond between two like atoms of a non-metal or metalloid to those atoms.", "The values leave out spin–orbit coupling.", "The remaining notes are on the crystal's structure and ground state.", "Nearly all the compounds of At from which the hull is built are copies of like elements' compounds, so a missing competing phase is likelier than usual.", "Spin–orbit coupling, left out unless a result names it, is strong in At. In our r²SCAN tests it raised four astatides' formation energies by 0.2 eV per At atom, lowered KAtF₄'s by as much, and narrowed the astatides' gaps by up to 0.9 eV.", "The gap in r²SCAN+rVV10 is typically 20 to 30% too narrow, by our tests.", "With spin–orbit coupling a gap in r²SCAN+rVV10 is usually too narrow, so it needn't be nearer the real one than the gap without.", "r²SCAN+rVV10 can choose the wrong magnetic order, or give one to a crystal that really has none."], "caution": "The crystal's structure or ground state is in some doubt; see the notes after the results.", "structure": {"cell": {"a": 12.475}, "sites": [["Cs", "8c", 0.25, 0.25, 0.25], ["Na", "4a", 0, 0, 0], ["Gd", "4b", 0.5, 0.5, 0.5], ["At", "24e", 0.2512, 0, 0]], "relaxed_in": "r²SCAN+rVV10", "starting_structure": "a guess, made by putting other elements into another crystal's structure, with its cell estimated from like compounds, by learned potentials and a fit to DFT's volumes"}, "values": {"mean_charges_e": {"Cs": 0.86, "Na": 0.85, "Gd": 1.79, "At": -0.72}, "mean_basin_volumes_Å3": {"Cs": 46.1, "Na": 9.5, "Gd": 18.6, "At": 60.3}}, "ground_state": {"method": "r²SCAN+rVV10", "program": "our DFT code", "energy_above_hull_meV_per_atom": 24, "magnetic_order": "ferromagnetic", "kind_of_order_is_decided_in_this_method": false}, "notes_on_the_results": {"notes": ["The remaining notes are on the crystal's structure and ground state.", "The magnetic order is undecided, since the lowest states are too close to rank with confidence. The spins lie 8.8 Å or more apart and hardly couple, so they would be paramagnetic at all but the lowest temperatures."]}, "run_times": {"this_property": ["Our DFT code, r²SCAN+rVV10 single point with Bader charges (10 atoms, 108 k-points, spin-polarised): 2.3 min on 4 vCPUs (Intel Xeon)."]}}